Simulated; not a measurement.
{"kind": "the pinning of a ferroelectric domain wall by a point defect", "material": "HfO₂", "phase": "the polar orthorhombic phase (Pca2₁), with its long axis a, its polar and spacer layers of oxygen stacked along b, and its polar axis c. Its non-polar parent is taken as the cubic fluorite", "condition": "on its own relaxed lattice", "wall": "head-to-tail 90° wall on (011), a twin that exchanges b and c, by the operation (a,c,b)", "domains": "B is A under the operation (a,c,b) about a cation's site of the cubic fluorite. The tetragonal pattern is the oxygen columns' alternating shift along a.", "route": "As the wall moves, each oxygen stays within its own tetrahedron of cations.", "defect": "a vacancy of O, with a charge of +2", "site": "at (0.25, 0.75, 0.25) of the non-polar parent's cell. The oxygen's site has 3 cation neighbours in A and 4 in B", "method": "Plane-wave PAW DFT at 0 K, with no applied field and no zero-point energy, in the DFT code, whose builds are named with the runs below. The main method is r²SCAN+rVV10, on whose forces the structures were relaxed. The periodic cell has 264 sites and two walls, and is 39 Å long. Its vectors are held at the clean cell's, midway through a step. The defect repeats every 8.8 Å along the wall, one to 74 Å², and every energy is for that area. A uniform background balances its charge, with no correction. Its images make a charged sheet, whose field can attract a wall that is more polarisable than a domain. One wall was put at 4 places, 3.6 Å apart. At each, the defect began on its own site, wherever the switching had carried that, and its diffusion wasn't searched. Deep in a domain the defect lies 11.8 Å or more from either wall. Each time DFT relaxed it, the learned potential PET-MAD then relaxed 11 shaken copies, and DFT tried the lowest other forms that it found, and those from the wall's other places, if any. PET-MAD also relaxed up to 22 starts each time with one nearby oxygen moved by about 1 Å. DFT tried up to three low forms from those, and any like forms from the other places, short of a hop, which lowered none of the structures. Switching carries the defect along, and a wall that leaves it behind wasn't calculated. A wall's stated distance leaves out any slide or lean of under a fifth of a step. At its lowest place, the host's moves and any empty site count from a clean cell whose wall lies only about there, which can shift them by 0.1 Å or more. A climbing elastic band joins each place to the next. It began on the clean wall's path, and on another too where PET-MAD found a lower one from other orders of the moving rows. The values in r²SCAN, PBEsol, LDA and HSE06 are single points on the main method's structures, stretched to each one's own lattice, which tend to agree better than separate relaxations would. The DFT code's energies are on a shifted 2×2×1 k-mesh, at a cutoff of 540 eV (510 in HSE06). Its search for lower electronic states was on for each of those points, which were closed shells, without spin.", "no_result": "Even from the middle of a domain the defect moved a wall or reversed distant rows, so this cell has no state to measure its binding from.", "run_times": ["r²SCAN+rVV10 relaxation of the unit cell, with starts or steps proposed by the learned potential PET-MAD, and its Berry phases (12 atoms): 73 s on 8 vCPUs (AMD EPYC).", "r²SCAN+rVV10 relaxations and elastic bands of a clean wall in the DFT code, with starts or steps proposed by the learned potential PET-MAD (132 atoms): 3,622 s on 8 vCPUs (AMD EPYC).", "r²SCAN+rVV10 single points, with a search for lower electronic states (132 atoms): 1,053 s on 8 vCPUs (AMD EPYC).", "r²SCAN+rVV10 relaxations and elastic bands of the clean wall in the defect's cell, in the DFT code, with starts or steps proposed by the learned potential PET-MAD (264 atoms): 4,125 s on 32 vCPUs (AMD EPYC).", "r²SCAN+rVV10 relaxations of the defect with the wall at one place, in the DFT code, with starts or steps proposed by the learned potential PET-MAD, 6 runs (263 atoms): 793 to 5,263 s each on 16 vCPUs (AMD EPYC, Intel Xeon).", "r²SCAN+rVV10 relaxations, where the defect's forms at the wall's places differed, from each other's (263 atoms): 7,923 s on 16 vCPUs (Intel Xeon).", "a search by the learned potential PET-MAD for forms of the defect with one anion moved far, and r²SCAN+rVV10 relaxations in the DFT code of any low ones, 6 runs: 174 to 1,038 s each on 16 vCPUs (AMD EPYC, Intel Xeon).", "r²SCAN+rVV10 single points, with a search for lower electronic states, 2 runs (263 to 264 atoms): 1,357 to 2,126 s each on 16 vCPUs (AMD EPYC).", "r²SCAN relaxation of the unit cell, with starts or steps proposed by the learned potential PET-MAD, and its Berry phases (12 atoms): 61 s on 8 vCPUs (AMD EPYC).", "r²SCAN single points, with a search for lower electronic states, 2 runs (263 to 264 atoms): 1,521 to 1,973 s each on 16 vCPUs (AMD EPYC).", "PBEsol relaxation of the unit cell, with starts or steps proposed by the learned potential PET-MAD, and its Berry phases (12 atoms): 63 s on 8 vCPUs (AMD EPYC).", "PBEsol single points, with a search for lower electronic states, 2 runs (263 to 264 atoms): 501 to 509 s each on 16 vCPUs (AMD EPYC).", "LDA relaxation of the unit cell, with starts or steps proposed by the learned potential PET-MAD, and its Berry phases (12 atoms): 55 s on 8 vCPUs (AMD EPYC).", "LDA single points, with a search for lower electronic states, 2 runs (263 to 264 atoms): 508 to 525 s each on 16 vCPUs (AMD EPYC, Intel Xeon).", "HSE06 relaxation of the unit cell, with starts or steps proposed by the learned potential PET-MAD (12 atoms): 63 s on 8 vCPUs (AMD EPYC).", "HSE06 single points, with a search for lower electronic states (264 atoms): 263 s on one H100.", "HSE06 single points, with a search for lower electronic states (263 atoms): 4,982 s on 32 vCPUs (AMD EPYC)."]}